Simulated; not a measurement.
{"material": "P4/nmm BaHfN₂(001) on F-43m ScPdSb(100)", "family": "junctions of semiconductors and insulators", "design": {"substrate": "ScPdSb", "film": "BaHfN2", "fit": 1}, "method": "One abrupt interface between two stoichiometric slabs in vacuum, at 0 K, with the film strained to the substrate. Indices are on the axes of each space group's standard setting. Each crystal was relaxed beforehand in r²SCAN+rVV10 in VASP. The learned potential PET-MAD ranked its faces and endings, and with D3 chose the arrangement, and but for magnetic metals and some other magnets set the film's thinning and inner displacements and each slab's far face, which DFT holds as they are. r²SCAN+rVV10 in our DFT code (PAW, 480 eV, dipole correction) relaxed up to 6 Å on each side of the interface, and the same atoms of each slab alone, for up to three pairs of endings. The values are those of the pair with the highest work of separation less the cost of its two cuts, which is the potential's less what the bare slabs gain in DFT. Band edges are those of the unstrained bulk crystals in HSE06, plus any spin–orbit shift from r²SCAN in VASP, lined up by the atoms' potentials in each slab's middle, and followed to the interface along any field there.", "check_against_measurements": {"summary": "The valence offsets were compared with published measurements on 103 pairs, whatever face was measured, and the conduction offsets on 40, many of them derived from measured gaps. They were 0.91 and 0.93 eV off (root mean square). Half of the valence offsets were within 0.38 eV, but 19 missed by over 1 eV, and the worst by 3.9 eV. Sorted afterwards, those with a face that is said to be made neutral by a partly filled plane, or with a warning of a field, did no better than predicting no change, and those with a gap of over 6 eV were about 1.2 eV off. The work and the dipole are unchecked. About a fifth of the library was added after this comparison: most of its magnets, ordered alloys and semimetals, every crystal of over 24 atoms, and those with Pr, Nd or a noble gas.", "properties": {"valence offset": {"bar": "missed, with a mean error in a change of 0.92 eV, against a bar of 0.35 and 1.76 for predicting no change", "least_change_taken_as_resolved": "0.95 eV"}, "conduction offset": {"bar": "missed, with a mean error in a change of 0.70 eV, against a bar of 0.35 and 1.42 for predicting no change", "least_change_taken_as_resolved": "0.95 eV"}}}, "known_limit": "Our DFT code often warns that a k-mesh, which is shifted off Γ, lacks the crystal's symmetry. For 107 bulk crystals with that warning, the HSE06 gaps were within 0.1 eV of VASP's. Its effect on the slabs is untested.", "warnings": ["Nothing tests how far the two crystals would react in time, or whether this interface could be grown. Other faces, endings or oxygen contents can give very different values."], "caution": "Some of these results are doubtful; see the notes after them.", "substrate": {"formula": "ScPdSb", "space_group": "F-43m", "lattice_lengths_A": [6.328, 6.328, 6.328], "face": "(100)", "cells_in_the_ending": 2, "outer_planes_before_relaxing": "Pd, Sc₂Sb₂ at 1.6 Å", "on_the_relaxed_bare_face": "each element's outermost atom lies at a depth of 0.0 Å for Pd, 1.1 Å for Sb and 1.3 Å for Sc", "hse06_gap_eV": 0.4, "r2scan_rvv10_gap_without_spin_orbit_coupling_eV": 0.33, "spin_orbit_coupling_included": true, "bare_ionisation_energy_eV": 3.82, "bare_electron_affinity_eV": 3.42}, "film": {"formula": "BaHfN2", "space_group": "P4/nmm", "lattice_lengths_A": [4.123, 4.123, 8.356], "face": "(001)", "cells_in_the_ending": 1, "outer_planes_before_relaxing": "BaN, Hf at 2.2 Å, N₂ at 2.9 Å", "on_the_relaxed_bare_face": "each element's outermost atom lies at a depth of 0.0 Å for Ba, 0.4 Å for N and 2.4 Å for Hf", "note": "The lattice lengths are the unstrained crystal's, and the bare levels the strained film's.", "hse06_gap_eV": 2.14, "r2scan_rvv10_gap_without_spin_orbit_coupling_eV": 1.6, "spin_orbit_coupling_included": true, "bare_ionisation_energy_eV": 2.08, "bare_electron_affinity_eV": -0.07}, "fit": "5 cells of BaHfN₂(001) on 4 of ScPdSb(100), with [2-10] along [01-1], in 80.1 Å² and 204 atoms; the film is strained by −2.9% and −2.9% in the plane and +3.9% along its normal", "values": {"valence_offset_eV": -0.27, "conduction_offset_eV": 1.47, "work_of_separation_J_per_m2": 0.8, "shortest_distance_across_A": 2.12, "interface_dipole_eV": -2.02, "alignment": "straddling (type I), with the lower conduction edge in ScPdSb and the higher valence edge in ScPdSb"}, "standard_errors": {}, "definitions": {"valence_offset_eV": "The film's valence edge less the substrate's.", "conduction_offset_eV": "The film's conduction edge less the substrate's.", "work_of_separation_J_per_m2": "The energy to part the interface into two relaxed slabs, with the film still strained.", "shortest_distance_across_A": "The shortest distance between an atom of the substrate and one of the film.", "interface_dipole_eV": "How far joining raises the film's levels against the substrate's, from where a common vacuum level puts them."}, "search": ["the learned potential PET-MAD, with D3's dispersion, relaxed 32 placings, and has a work of separation of 0.94 J/m² for this one", "ScPdSb(100) is made neutral by a partly filled outer plane, and ends, before relaxing and in 2 cells of its face, in Pd, Sc₂Sb₂ at 1.6 Å", "BaHfN₂ ends, before relaxing and in one cell of its face, in BaN, Hf at 2.2 Å, N₂ at 2.9 Å"], "other_endings": [], "bonding": "shortest distance across 2.12 Å (N–Pd, the film's atom first); contacts within 1.17 times their covalent radii and 0.7 Å of both atoms' shortest: N–Pd 1.2 per nm² at 2.12 Å, Ba–Pd 1.2 per nm² at 2.96 Å, Ba–Sb 5.0 per nm² at 3.60–3.98 Å, Ba–Sc 3.7 per nm² at 3.80–4.05 Å", "structure": {"cell_A": [[0.0, 8.949, 0.0], [-8.949, 0.0, 0.0], [0.0, 0.0, 61.44]], "symbols": "Pd Sc Sb Sc Sb Pd Pd Sc Sb Sc Sb Pd Pd Sc Sb Sc Sb Pd Pd Sc Sb Sc Sb Pd Pd Sc Sb Sc Sb Pd Pd Sc Sb Sc Sb Pd Pd Sc Sb Sc Sb Pd Pd Sc Sb Sc Sb Pd Pd Sc Sb Sc Sb Pd Pd Sc Sb Sc Sb Pd Pd Sc Sb Sc Sb Pd Pd Sc Sb Sc Sb Pd Pd Sc Sb Sc Sb Pd Pd Sc Sb Sc Sb Pd Ba N Hf N N Hf N Ba Ba N Hf N N Hf N Ba Ba N Hf N N Hf N Ba Ba N Hf N N Hf N Ba Ba N Hf N N Hf N Ba Ba N Hf N N Hf N Ba Ba N Hf N N Hf N Ba Ba N Hf N N Hf N Ba Ba N Hf N N Hf N Ba Ba N Hf N N Hf N Ba Ba N Hf N N Hf N Ba Ba N Hf N N Hf N Ba Ba N Hf N N Hf N Ba Ba N Hf N N Hf N Ba Ba N Hf N N Hf N Ba", "substrate_atoms": 84, "positions_from_the_learned_potential_A": [[-2.23, 4.47, 6.95], [-4.55, 4.48, 8.22], [-2.24, 2.1, 8.06], [-8.88, 4.47, 8.22], [-6.71, 2.37, 8.06], [-0.0, 6.71, 9.75], [-8.95, 2.24, 9.75], [-2.24, 6.72, 11.28], [-0.0, 4.47, 11.31], [-2.24, 2.23, 11.28], [-8.95, 8.95, 11.31], [-2.24, 4.47, 12.87], [-6.71, 4.47, 12.87], [-0.0, 0.0, 14.45], [-2.24, 2.24, 14.45], [0.0, 4.47, 14.45], [-6.71, 2.24, 14.45], [-0.0, 6.71, 16.03], [0.0, 2.24, 16.03], [-2.24, 6.71, 17.61], [-8.95, 4.47, 17.61], [-2.24, 2.24, 17.61], [-4.47, 4.47, 17.61], [-2.24, 4.47, 19.2], [-6.71, 4.47, 19.2], [-0.0, 0.0, 20.78], [-2.24, 2.24, 20.78], [0.0, 4.47, 20.78], [-6.71, 2.24, 20.78], [-8.95, 6.71, 22.36], [-8.95, 2.24, 22.36], [-6.7, 2.25, 23.95], [-8.94, 4.47, 23.91], [-6.71, 6.73, 23.92], [-0.01, 0.01, 23.93], [-2.22, 4.47, 25.5], [-6.67, 4.5, 25.46], [-0.0, 8.76, 26.98], [-2.61, 2.21, 27.23], [-8.87, 4.7, 26.92], [-2.2, 6.7, 27.17], [-0.14, 2.3, 27.94], [-6.71, 8.94, 6.95], [-0.07, 0.0, 8.22], [-6.71, 6.57, 8.06], [-4.4, 8.95, 8.22], [-2.24, 6.84, 8.06], [-4.47, 2.24, 9.75], [-4.47, 6.71, 9.75], [-6.71, 2.24, 11.28], [-4.48, 8.95, 11.31], [-6.71, 6.71, 11.28], [-4.47, 4.47, 11.31], [-6.71, 0.0, 12.87], [-2.24, 0.0, 12.87], [-4.47, 4.47, 14.45], [-6.71, 6.71, 14.45], [-4.47, 0.0, 14.45], [-2.24, 6.71, 14.45], [-4.47, 2.24, 16.03], [-4.47, 6.71, 16.03], [-6.71, 2.24, 17.61], [-4.47, 0.0, 17.61], [-6.71, 6.71, 17.61], [-8.95, 0.0, 17.61], [-6.71, 0.0, 19.2], [-2.24, 0.0, 19.2], [-4.47, 4.47, 20.78], [-6.71, 6.71, 20.78], [-4.47, 0.0, 20.78], [-2.24, 6.71, 20.78], [-4.47, 2.24, 22.36], [-4.47, 6.71, 22.36], [-2.24, 6.71, 23.93], [-4.48, 8.94, 23.91], [-2.25, 2.23, 23.96], [-4.45, 4.48, 23.9], [-6.71, 0.01, 25.49], [-2.26, 8.93, 25.51], [-4.47, 4.57, 26.98], [-6.67, 6.72, 27.17], [-4.52, 8.82, 27.0], [-6.58, 2.27, 27.18], [-4.35, 6.49, 28.85], [-7.8, 4.51, 54.49], [-8.7, 1.81, 54.03], [-8.7, 1.82, 52.04], [-0.64, 3.61, 51.26], [-6.91, 2.72, 51.26], [-7.8, 4.51, 50.5], [-7.8, 4.51, 48.51], [-8.7, 1.83, 48.22], [-7.8, 4.51, 45.64], [-8.7, 1.83, 45.35], [-8.7, 1.83, 43.36], [-0.64, 3.62, 42.59], [-6.91, 2.72, 42.59], [-7.8, 4.51, 41.82], [-7.8, 4.51, 39.83], [-8.7, 1.83, 39.53], [-7.8, 4.51, 36.96], [-8.7, 1.83, 36.67], [-8.69, 1.82, 34.67], [-0.65, 3.61, 33.96], [-6.91, 2.72, 33.93], [-7.81, 4.51, 33.14], [-7.84, 4.5, 31.19], [-8.59, 1.82, 30.78], [-4.22, 6.3, 54.49], [-5.12, 3.6, 54.03], [-5.12, 3.61, 52.04], [-6.01, 5.4, 51.26], [-3.33, 4.51, 51.26], [-4.22, 6.3, 50.5], [-4.22, 6.3, 48.51], [-5.12, 3.62, 48.22], [-4.22, 6.3, 45.64], [-5.12, 3.62, 45.35], [-5.12, 3.62, 43.36], [-6.01, 5.4, 42.59], [-3.33, 4.51, 42.59], [-4.22, 6.3, 41.82], [-4.22, 6.3, 39.83], [-5.12, 3.62, 39.53], [-4.22, 6.3, 36.96], [-5.12, 3.62, 36.67], [-5.13, 3.63, 34.67], [-6.01, 5.42, 33.88], [-3.35, 4.53, 33.91], [-4.22, 6.29, 33.02], [-4.25, 6.27, 31.0], [-5.18, 3.42, 30.5], [-6.01, 0.93, 54.49], [-6.91, 7.18, 54.03], [-6.91, 7.19, 52.04], [-7.8, 0.03, 51.26], [-5.12, 8.09, 51.26], [-6.01, 0.93, 50.5], [-6.01, 0.93, 48.51], [-6.91, 7.2, 48.22], [-6.01, 0.93, 45.64], [-6.91, 7.19, 45.35], [-6.91, 7.2, 43.36], [-7.8, 0.04, 42.59], [-5.12, 8.09, 42.59], [-6.01, 0.93, 41.82], [-6.01, 0.93, 39.83], [-6.91, 7.2, 39.53], [-6.01, 0.93, 36.96], [-6.91, 7.19, 36.67], [-6.9, 7.19, 34.66], [-7.79, 0.02, 33.91], [-5.1, 8.06, 33.91], [-5.97, 0.92, 33.16], [-5.96, 0.95, 31.21], [-7.0, 7.2, 30.68], [-2.43, 2.72, 54.49], [-3.33, 0.02, 54.03], [-3.33, 0.03, 52.04], [-4.22, 1.82, 51.26], [-1.54, 0.93, 51.26], [-2.43, 2.72, 50.5], [-2.43, 2.72, 48.51], [-3.33, 0.04, 48.22], [-2.43, 2.72, 45.64], [-3.33, 0.04, 45.35], [-3.33, 0.04, 43.36], [-4.22, 1.83, 42.59], [-1.54, 0.93, 42.59], [-2.43, 2.72, 41.82], [-2.43, 2.72, 39.83], [-3.33, 0.04, 39.53], [-2.43, 2.72, 36.96], [-3.33, 0.04, 36.67], [-3.32, 0.01, 34.67], [-4.22, 1.82, 34.03], [-1.54, 0.91, 33.94], [-2.45, 2.72, 33.17], [-2.49, 2.72, 31.23], [-3.1, 0.18, 30.52], [-0.64, 8.09, 54.49], [-1.54, 5.39, 54.03], [-1.54, 5.4, 52.04], [-2.43, 7.19, 51.26], [-8.7, 6.3, 51.26], [-0.64, 8.09, 50.5], [-0.64, 8.09, 48.51], [-1.54, 5.41, 48.22], [-0.64, 8.09, 45.64], [-1.54, 5.41, 45.35], [-1.54, 5.41, 43.36], [-2.43, 7.19, 42.59], [-8.7, 6.3, 42.59], [-0.64, 8.09, 41.82], [-0.64, 8.09, 39.83], [-1.54, 5.41, 39.53], [-0.64, 8.09, 36.96], [-1.54, 5.41, 36.67], [-1.55, 5.41, 34.66], [-2.45, 7.17, 33.88], [-8.7, 6.3, 33.96], [-0.65, 8.07, 33.13], [-0.65, 8.12, 31.17], [-1.54, 5.24, 30.51]], "relaxed_positions_A": [[-2.23, 4.47, 6.95], [-4.55, 4.48, 8.22], [-2.24, 2.1, 8.06], [-8.88, 4.47, 8.22], [-6.71, 2.37, 8.06], [-0.0, 6.71, 9.75], [-8.95, 2.24, 9.75], [-2.24, 6.72, 11.28], [-0.0, 4.47, 11.31], [-2.24, 2.23, 11.28], [-8.95, 8.95, 11.31], [-2.24, 4.47, 12.87], [-6.71, 4.47, 12.87], [0.0, 0.0, 14.45], [-2.24, 2.24, 14.45], [0.0, 4.47, 14.45], [-6.71, 2.24, 14.45], [0.0, 6.71, 16.03], [0.0, 2.24, 16.03], [-2.24, 6.71, 17.61], [-8.95, 4.47, 17.61], [-2.24, 2.24, 17.61], [-4.47, 4.47, 17.61], [-2.24, 4.47, 19.2], [-6.71, 4.47, 19.2], [0.0, 0.0, 20.78], [-2.24, 2.24, 20.78], [0.0, 4.47, 20.78], [-6.71, 2.24, 20.78], [-8.95, 6.71, 22.36], [-8.95, 2.24, 22.36], [-6.7, 2.24, 23.96], [-8.93, 4.47, 23.93], [-6.7, 6.72, 23.94], [0.0, 0.0, 23.94], [-2.22, 4.47, 25.49], [-6.67, 4.5, 25.47], [-0.0, 8.76, 27.04], [-2.47, 2.2, 27.22], [-8.87, 4.66, 27.0], [-2.18, 6.69, 27.18], [-0.01, 2.26, 27.99], [-6.71, 8.94, 6.95], [-0.07, 0.0, 8.22], [-6.71, 6.57, 8.06], [-4.4, 8.95, 8.22], [-2.24, 6.84, 8.06], [-4.47, 2.24, 9.75], [-4.47, 6.71, 9.75], [-6.71, 2.24, 11.28], [-4.48, 8.95, 11.31], [-6.71, 6.71, 11.28], [-4.47, 4.47, 11.31], [-6.71, 0.0, 12.87], [-2.24, 0.0, 12.87], [-4.47, 4.47, 14.45], [-6.71, 6.71, 14.45], [-4.47, 0.0, 14.45], [-2.24, 6.71, 14.45], [-4.47, 2.24, 16.03], [-4.47, 6.71, 16.03], [-6.71, 2.24, 17.61], [-4.47, 0.0, 17.61], [-6.71, 6.71, 17.61], [-8.95, 0.0, 17.61], [-6.71, 0.0, 19.2], [-2.24, 0.0, 19.2], [-4.47, 4.47, 20.78], [-6.71, 6.71, 20.78], [-4.47, 0.0, 20.78], [-2.24, 6.71, 20.78], [-4.47, 2.24, 22.36], [-4.47, 6.71, 22.36], [-2.23, 6.7, 23.95], [-4.47, 8.94, 23.92], [-2.24, 2.22, 23.97], [-4.45, 4.47, 23.91], [-6.7, -0.02, 25.49], [-2.25, 8.92, 25.5], [-4.44, 4.54, 27.04], [-6.67, 6.71, 27.18], [-4.49, 8.84, 27.05], [-6.5, 2.25, 27.16], [-4.36, 6.5, 28.83], [-7.83, 4.52, 54.43], [-8.73, 1.82, 53.97], [-8.73, 1.83, 51.98], [-0.67, 3.62, 51.2], [-6.94, 2.73, 51.2], [-7.83, 4.52, 50.44], [-7.83, 4.52, 48.45], [-8.73, 1.84, 48.16], [-7.83, 4.52, 45.58], [-8.73, 1.84, 45.29], [-8.73, 1.84, 43.3], [-0.67, 3.63, 42.53], [-6.94, 2.73, 42.53], [-7.83, 4.52, 41.76], [-7.83, 4.52, 39.77], [-8.73, 1.84, 39.47], [-7.83, 4.52, 36.9], [-8.73, 1.84, 36.61], [-8.72, 1.83, 34.62], [-0.68, 3.63, 33.89], [-6.94, 2.74, 33.84], [-7.84, 4.54, 33.09], [-7.88, 4.53, 31.12], [-8.68, 1.85, 30.91], [-4.25, 6.31, 54.43], [-5.15, 3.61, 53.97], [-5.15, 3.62, 51.98], [-6.04, 5.41, 51.2], [-3.36, 4.52, 51.2], [-4.25, 6.31, 50.44], [-4.25, 6.31, 48.45], [-5.15, 3.63, 48.16], [-4.25, 6.31, 45.58], [-5.15, 3.63, 45.29], [-5.15, 3.63, 43.3], [-6.04, 5.42, 42.53], [-3.36, 4.52, 42.53], [-4.25, 6.31, 41.76], [-4.25, 6.31, 39.77], [-5.15, 3.63, 39.47], [-4.25, 6.31, 36.9], [-5.15, 3.63, 36.61], [-5.16, 3.64, 34.62], [-6.04, 5.43, 33.8], [-3.38, 4.55, 33.85], [-4.26, 6.31, 32.99], [-4.28, 6.3, 30.94], [-5.26, 3.46, 30.59], [-6.04, 0.94, 54.43], [-6.94, 7.19, 53.97], [-6.94, 7.2, 51.98], [-7.83, 0.04, 51.2], [-5.15, 8.1, 51.2], [-6.04, 0.94, 50.44], [-6.04, 0.94, 48.45], [-6.94, 7.21, 48.16], [-6.04, 0.94, 45.58], [-6.94, 7.21, 45.29], [-6.94, 7.21, 43.3], [-7.83, 0.05, 42.53], [-5.15, 8.1, 42.53], [-6.04, 0.94, 41.76], [-6.04, 0.94, 39.77], [-6.94, 7.21, 39.47], [-6.04, 0.94, 36.9], [-6.94, 7.21, 36.61], [-6.93, 7.2, 34.61], [-7.82, 0.04, 33.85], [-5.12, 8.07, 33.84], [-6.01, 0.93, 33.12], [-5.98, 0.94, 31.16], [-7.01, 7.23, 30.73], [-2.46, 2.73, 54.43], [-3.36, 0.03, 53.97], [-3.36, 0.04, 51.98], [-4.25, 1.83, 51.2], [-1.57, 0.94, 51.2], [-2.46, 2.73, 50.44], [-2.46, 2.73, 48.45], [-3.36, 0.05, 48.16], [-2.46, 2.73, 45.58], [-3.36, 0.05, 45.29], [-3.36, 0.05, 43.3], [-4.25, 1.84, 42.53], [-1.57, 0.94, 42.53], [-2.46, 2.73, 41.76], [-2.46, 2.73, 39.77], [-3.36, 0.05, 39.47], [-2.46, 2.73, 36.9], [-3.36, 0.05, 36.61], [-3.35, 0.03, 34.62], [-4.25, 1.84, 33.96], [-1.56, 0.93, 33.86], [-2.49, 2.75, 33.15], [-2.52, 2.76, 31.19], [-3.17, 0.23, 30.61], [-0.67, 8.1, 54.43], [-1.57, 5.4, 53.97], [-1.57, 5.41, 51.98], [-2.46, 7.2, 51.2], [-8.73, 6.31, 51.2], [-0.67, 8.1, 50.44], [-0.67, 8.1, 48.45], [-1.57, 5.42, 48.16], [-0.67, 8.1, 45.58], [-1.57, 5.42, 45.29], [-1.57, 5.42, 43.3], [-2.46, 7.2, 42.53], [-8.73, 6.31, 42.53], [-0.67, 8.1, 41.76], [-0.67, 8.1, 39.77], [-1.57, 5.42, 39.47], [-0.67, 8.1, 36.9], [-1.57, 5.42, 36.61], [-1.58, 5.42, 34.62], [-2.48, 7.19, 33.8], [-8.73, 6.32, 33.89], [-0.68, 8.09, 33.09], [-0.67, 8.13, 31.11], [-1.58, 5.34, 30.63]], "largest_force_eV_per_A": 0.029}, "notes_on_the_results": {"warnings": ["ScPdSb's bare levels, and so the dipole, are those of its partly filled plane, and may be far from a real surface's. So may the line-up, where the crystals hardly bond.", "Alone, the slab of BaHfN₂ has states deep in its gap, as a face that isn't fully reconstructed does. Its bare levels, the dipole and the work may therefore be far from a real surface's, and so may the line-up where the crystals hardly bond."]}, "run_times": ["structure search with the learned potential PET-MAD and D3 (204 atoms): 274 s on 16 vCPUs (AMD EPYC).", "r²SCAN+rVV10 potentials and edges of a bulk crystal in our DFT code, 2 runs (3 to 8 atoms): 6 to 10 s each on 16 vCPUs (AMD EPYC, Intel Xeon).", "HSE06 band edges of a bulk crystal in our DFT code, 2 runs (3 to 8 atoms): 8 to 9 s each on 16 vCPUs (AMD EPYC, Intel Xeon).", "r²SCAN+rVV10 relaxation of a slab in our DFT code, 3 runs (84 to 204 atoms): 64 to 2,395 s each on 16 vCPUs (AMD EPYC, Intel Xeon).", "r²SCAN+rVV10 single point of a slab in our DFT code (204 atoms): 935 s on 60 vCPUs (AMD EPYC).", "r²SCAN+rVV10 single point of a slab in our DFT code, 2 runs (84 to 120 atoms): 129 to 381 s each on 16 vCPUs (AMD EPYC, Intel Xeon)."]}